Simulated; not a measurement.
{"material": "Cmcm ZrSi₂(010) on Fm-3m SrTe(100)", "family": "metals on semiconductors and insulators", "design": {"substrate": "SrTe", "film": "ZrSi2", "fit": 1}, "method": "One abrupt interface between two stoichiometric slabs in vacuum, at 0 K, with the film strained to the substrate. Indices are on the axes of each space group's standard setting. Each crystal was relaxed beforehand in r²SCAN+rVV10 in VASP. The learned potential PET-MAD ranked its faces and endings, and with D3 chose the arrangement, and but for magnetic metals and some other magnets set the film's thinning and inner displacements and each slab's far face, which DFT holds as they are. r²SCAN+rVV10 in our DFT code (PAW, 480 eV, dipole correction) relaxed up to 6 Å on each side of the interface, and the same atoms of each slab alone, for up to three pairs of endings. The values are those of the pair with the highest work of separation less the cost of its two cuts, which is the potential's less what the bare slabs gain in DFT. Band edges are those of the unstrained bulk crystals in HSE06, plus any spin–orbit shift from r²SCAN in VASP, lined up by the atoms' potentials in each slab's middle, and followed to the interface along any field there.", "check_against_measurements": {"summary": "The barriers were compared with published measurements on 249 pairs, whatever face was measured and with a pair's two barriers related by its measured gap, and were 0.45 eV off for electrons and 0.53 for holes (root mean square), with the largest misses on wide gaps. Their differences between two substrates under one metal beat predicting none, though for electrons only narrowly without the gaps of over 5 eV, but those between two metals on one substrate didn't: they were 0.44 eV off against 0.38, though 70% of those measured at 0.2 eV or more had the right sign. The works were compared with those of 62 pairs, mostly from liquid drops on ceramics or glass and then raised by 28% (the median by which the solid metals' calculated surface energies exceed their liquids' measured surface tensions), and were 0.76 J/m² too high on average, most of all on nitrides, SiC and diamond, and their differences were worse than predicting none (1.04 against 0.54 J/m²). The dipole is unchecked. Where two metals' barriers were calculated to differ by 0.65 eV or more, the measured difference was typically a third of that, so a ranking of metals is the calculation's, and may not hold in real contacts. The 25 electron barriers that were calculated at 0.6 eV or less, with 1.5 eV or more for holes, were 0.5 eV too low on average. About a fifth of the library was added after this comparison: most of its magnets, ordered alloys and semimetals, every crystal of over 24 atoms, and those with Pr, Nd or a noble gas. Eleven electron barriers with those metals, seven of them Cr's, were then 0.77 eV off, or 0.43 without Cr on BN, which was 2.2 eV too low. Three more were stopped unfinished.", "properties": {"electron barrier": {"bar": "missed, with an error in a change of substrate of 0.63 eV, against a bar of 0.40 and 1.31 for predicting no change", "least_change_taken_as_resolved": "0.65 eV"}, "hole barrier": {"bar": "missed, with an error in a change of substrate of 0.80 eV, against a bar of 0.40 and 1.71 for predicting no change", "least_change_taken_as_resolved": "0.8 eV"}}, "failed": {"a barrier's change between two metals on one substrate": "an error of 0.44 eV, against a bar of 0.40 and 0.38 for predicting no change", "work of separation": "an error in a change of 1.04 J/m², against a bar of 0.45 and 0.54 for predicting no change"}}, "known_limit": "Against measurements of liquid metals on crystals with a gap, this method's works of separation did worse than predicting no change. They are those of ideal, clean faces, and can be many times the measured ones, above all on diamond, SiC and nitrides. Our DFT code often warns that a k-mesh, which is shifted off Γ, lacks the crystal's symmetry. For 107 bulk crystals with that warning, the HSE06 gaps were within 0.1 eV of VASP's. Its effect on the slabs is untested.", "warnings": ["Nothing tests how far the two crystals would react in time, or whether this interface could be grown. Other faces, endings or oxygen contents can give very different values."], "caution": "Some of these results are doubtful; see the notes after them.", "substrate": {"formula": "SrTe", "space_group": "Fm-3m", "lattice_lengths_A": [6.679, 6.679, 6.679], "face": "(100)", "cells_in_the_ending": 1, "outer_planes_before_relaxing": "SrTe, SrTe at 3.3 Å", "on_the_relaxed_bare_face": "each element's outermost atom lies at a depth of 0.0 Å for Te and 0.1 Å for Sr", "hse06_gap_eV": 2.2, "r2scan_rvv10_gap_without_spin_orbit_coupling_eV": 2.1, "spin_orbit_coupling_included": true, "bare_ionisation_energy_eV": 4.61, "bare_electron_affinity_eV": 2.42}, "film": {"formula": "ZrSi2", "space_group": "Cmcm", "lattice_lengths_A": [3.682, 14.811, 3.664], "face": "(010)", "cells_in_the_ending": 1, "outer_planes_before_relaxing": "Zr, Si at 0.8 Å, Si at 2.3 Å", "on_the_relaxed_bare_face": "each element's outermost atom lies at a depth of 0.0 Å for Si and 0.6 Å for Zr", "note": "The lattice lengths are the unstrained crystal's, and the bare levels the strained film's.", "bare_work_function_eV": 4.18}, "fit": "8 cells of ZrSi₂(010) on 5 of SrTe(100), with [10-1] along [01-3], in 111.5 Å² and 156 atoms; the film is strained by +1.9% and +1.4% in the plane and −1.0% along its normal", "values": {"electron_barrier_eV": 0.37, "hole_barrier_eV": 1.83, "work_of_separation_J_per_m2": 0.85, "shortest_distance_across_A": 3.0, "interface_dipole_eV": 1.39}, "standard_errors": {}, "definitions": {"electron_barrier_eV": "The substrate's conduction edge less the Fermi level.", "hole_barrier_eV": "The Fermi level less the substrate's valence edge.", "work_of_separation_J_per_m2": "The energy to part the interface into two relaxed slabs, with the film still strained.", "shortest_distance_across_A": "The shortest distance between an atom of the substrate and one of the film.", "interface_dipole_eV": "How far joining raises the film's levels against the substrate's, from where a common vacuum level puts them."}, "search": ["the learned potential PET-MAD, with D3's dispersion, relaxed 30 placings of 3 pairs of endings, and has a work of separation of 0.97 J/m² for this one", "SrTe ends, before relaxing and in one cell of its face, in SrTe, SrTe at 3.3 Å", "ZrSi₂ ends, before relaxing and in one cell of its face, in Zr, Si at 0.8 Å, Si at 2.3 Å"], "other_endings": ["in the same DFT with ZrSi₂ ending in Si₂, Zr at 2.1 Å, Si at 2.9 Å, which ranks 0.18 J/m² behind: electron barrier 1.14 eV, hole barrier 1.06 eV, dipole +1.88 eV and work of separation 0.82 J/m², with a bare work function of 5.43 eV for ZrSi₂ and Si–Te nearest across (its joined cell's furthest atom, of Te, moved 0.38 Å)", "in the same DFT with ZrSi₂ ending in Si, Zr at 0.8 Å, Si₂ at 2.9 Å, which ranks 0.24 J/m² behind: electron barrier 0.52 eV, hole barrier 1.68 eV, dipole +1.28 eV and work of separation 0.63 J/m², with a bare work function of 4.21 eV for ZrSi₂ and Si–Te nearest across (its joined cell's furthest atom, of Si, moved 0.48 Å)"], "bonding": "shortest distance across 3.00 Å (Zr–Te, the film's atom first); contacts within 1.17 times their covalent radii and 0.7 Å of both atoms' shortest: Zr–Te 8.1 per nm² at 3.00–3.44 Å, Zr–Sr 8.1 per nm² at 3.14–3.73 Å, Si–Sr 3.6 per nm² at 3.45–3.46 Å", "structure": {"cell_A": [[4.723, 9.446, 0.0], [-9.446, 4.723, 0.0], [0.0, 0.0, 46.08]], "symbols": "Sr Te Sr Te Sr Te Sr Te Sr Te Sr Te Sr Te Sr Te Sr Te Sr Te Sr Te Sr Te Sr Te Sr Te Sr Te Sr Te Sr Te Sr Te Sr Te Sr Te Sr Te Sr Te Sr Te Sr Te Sr Te Sr Te Sr Te Sr Te Sr Te Sr Te Si Si Zr Si Si Zr Si Si Zr Si Si Zr Si Si Zr Si Si Zr Si Si Zr Si Si Zr Si Si Zr Si Si Zr Si Si Zr Si Si Zr Si Si Zr Si Si Zr Si Si Zr Si Si Zr Si Si Zr Si Si Zr Si Si Zr Si Si Zr Si Si Zr Si Si Zr Si Si Zr Si Si Zr Si Si Zr Si Si Zr Si Si Zr Si Si Zr Si Si Zr Si Si Zr Si Si Zr Si Si Zr", "substrate_atoms": 60, "positions_from_the_learned_potential_A": [[-2.36, 7.09, 7.19], [-4.72, 4.73, 7.07], [-4.72, 4.73, 10.41], [-2.36, 7.09, 10.45], [-2.36, 7.08, 13.76], [-4.72, 4.72, 13.76], [-4.72, 4.72, 17.1], [-2.36, 7.08, 17.1], [-2.36, 7.08, 20.32], [-4.74, 4.71, 20.42], [-4.61, 4.77, 23.67], [-2.37, 7.08, 23.53], [-2.36, 11.81, 7.19], [-4.72, 9.45, 7.07], [-4.72, 9.45, 10.41], [-2.36, 11.81, 10.45], [-2.36, 11.81, 13.76], [-4.72, 9.45, 13.76], [-4.72, 9.45, 17.1], [-2.36, 11.81, 17.1], [-2.36, 11.79, 20.42], [-4.73, 9.46, 20.42], [-4.68, 9.34, 23.68], [-2.32, 11.73, 23.9], [-7.08, 7.09, 7.19], [-9.44, 4.73, 7.07], [-9.44, 4.73, 10.41], [-7.08, 7.09, 10.45], [-7.08, 7.08, 13.76], [-9.45, 4.72, 13.76], [0.0, 0.0, 17.1], [-7.08, 7.08, 17.1], [-7.07, 7.09, 20.43], [-4.72, 14.16, 20.5], [-4.72, 14.15, 23.74], [-7.01, 7.11, 23.91], [2.37, 7.09, 7.19], [0.0, 4.73, 7.07], [0.01, 4.73, 10.41], [2.36, 7.09, 10.45], [2.36, 7.08, 13.76], [0.0, 4.72, 13.76], [0.0, 4.72, 17.1], [2.36, 7.08, 17.1], [2.35, 7.08, 20.43], [0.01, 4.7, 20.42], [-0.06, 4.81, 23.68], [2.27, 7.04, 23.91], [-2.36, 2.36, 7.19], [0.0, 9.45, 7.07], [0.01, 9.45, 10.41], [-2.36, 2.37, 10.45], [-2.36, 2.36, 13.76], [0.0, 9.45, 13.76], [0.0, 9.45, 17.1], [-2.36, 2.36, 17.1], [-2.36, 2.37, 20.43], [0.02, 9.45, 20.42], [-0.11, 9.39, 23.67], [-2.4, 2.42, 23.9], [-4.15, 6.5, 39.01], [-5.33, 4.13, 39.01], [-3.56, 4.72, 36.86], [-5.92, 5.9, 36.14], [-1.79, 5.31, 34.59], [-4.15, 6.5, 33.81], [-2.38, 7.09, 31.69], [-3.56, 4.72, 31.69], [-5.31, 4.15, 29.58], [-4.14, 6.52, 28.64], [-3.66, 4.76, 27.01], [-2.37, 7.09, 26.51], [-1.79, 11.22, 39.01], [-2.97, 8.85, 39.01], [-1.2, 9.44, 36.86], [-3.56, 10.63, 36.14], [0.57, 10.04, 34.59], [-1.79, 11.22, 33.81], [-0.02, 11.81, 31.69], [-1.2, 9.45, 31.69], [-2.95, 8.85, 29.55], [-1.73, 11.21, 28.72], [-1.1, 9.41, 27.02], [-0.02, 11.81, 26.5], [-2.97, 2.96, 39.01], [0.57, 10.03, 39.01], [2.34, 10.62, 36.86], [-0.02, 11.81, 36.14], [-0.61, 1.77, 34.59], [-2.97, 2.95, 33.81], [-1.2, 3.54, 31.69], [2.35, 10.63, 31.69], [0.55, 10.03, 29.59], [-3.02, 2.97, 28.72], [2.27, 10.54, 27.26], [-1.33, 3.43, 26.66], [0.57, 4.14, 39.01], [-0.61, 1.76, 39.01], [1.16, 2.36, 36.86], [-1.2, 3.54, 36.14], [-6.51, 7.68, 34.59], [0.57, 4.13, 33.81], [2.34, 4.72, 31.69], [1.17, 2.36, 31.69], [-0.63, 1.79, 29.6], [0.56, 4.16, 28.7], [1.09, 2.4, 27.18], [2.35, 4.73, 26.49], [-0.61, 7.68, 39.01], [-1.79, 5.31, 39.01], [-0.02, 5.9, 36.86], [-2.38, 7.08, 36.14], [1.75, 6.5, 34.59], [-0.61, 7.68, 33.81], [1.16, 8.27, 31.69], [-0.02, 5.91, 31.69], [-1.81, 5.32, 29.55], [-0.61, 7.65, 28.65], [-0.07, 5.82, 27.02], [1.27, 8.13, 26.67], [2.93, 8.86, 39.01], [1.75, 6.49, 39.01], [3.52, 7.08, 36.86], [1.16, 8.27, 36.14], [-4.15, 12.4, 34.59], [2.93, 8.86, 33.81], [4.7, 9.45, 31.69], [3.53, 7.09, 31.69], [1.74, 6.47, 29.58], [2.89, 8.81, 28.86], [-5.84, 11.78, 27.18], [4.7, 9.45, 26.98], [-7.69, 5.32, 39.01], [-4.15, 12.39, 39.01], [-2.38, 12.99, 36.86], [4.71, 9.45, 36.14], [-5.33, 4.13, 34.59], [-7.69, 5.32, 33.81], [-5.92, 5.9, 31.69], [-2.38, 12.99, 31.69], [-4.13, 12.38, 29.6], [-7.65, 5.37, 28.86], [-7.04, 3.63, 27.25], [-6.03, 6.04, 26.66], [-5.33, 10.04, 39.01], [-6.51, 7.67, 39.01], [-4.74, 8.26, 36.86], [2.35, 4.72, 36.14], [-2.97, 8.86, 34.59], [-5.33, 10.04, 33.81], [-3.56, 10.63, 31.69], [-4.74, 8.27, 31.69], [-6.49, 7.71, 29.58], [-5.31, 10.02, 28.69], [-4.69, 8.36, 27.01], [-3.43, 10.74, 26.66]], "relaxed_positions_A": [[-2.36, 7.09, 7.19], [-4.72, 4.73, 7.07], [-4.72, 4.73, 10.41], [-2.36, 7.09, 10.45], [-2.36, 7.08, 13.76], [-4.72, 4.72, 13.76], [-4.72, 4.72, 17.1], [-2.36, 7.08, 17.1], [-2.36, 7.08, 20.34], [-4.75, 4.71, 20.4], [-4.61, 4.82, 23.69], [-2.37, 7.09, 23.5], [-2.36, 11.81, 7.19], [-4.72, 9.45, 7.07], [-4.72, 9.45, 10.41], [-2.36, 11.81, 10.45], [-2.36, 11.81, 13.76], [-4.72, 9.45, 13.76], [-4.72, 9.45, 17.1], [-2.36, 11.81, 17.1], [-2.35, 11.79, 20.47], [-4.73, 9.47, 20.39], [-4.65, 9.33, 23.66], [-2.29, 11.74, 23.94], [-7.08, 7.09, 7.19], [-9.44, 4.73, 7.07], [-9.44, 4.73, 10.41], [-7.08, 7.09, 10.45], [-7.08, 7.08, 13.76], [-9.45, 4.72, 13.76], [0.0, 0.0, 17.1], [-7.08, 7.08, 17.1], [-7.07, 7.09, 20.47], [-4.72, 14.17, 20.53], [-4.73, 14.16, 23.83], [-7.03, 7.15, 23.92], [2.37, 7.09, 7.19], [0.0, 4.73, 7.07], [0.01, 4.73, 10.41], [2.36, 7.09, 10.45], [2.36, 7.08, 13.76], [0.0, 4.72, 13.76], [0.0, 4.72, 17.1], [2.36, 7.08, 17.1], [2.35, 7.08, 20.47], [0.01, 4.7, 20.39], [-0.08, 4.84, 23.66], [2.29, 7.02, 23.92], [-2.36, 2.36, 7.19], [0.0, 9.45, 7.07], [0.01, 9.45, 10.41], [-2.36, 2.37, 10.45], [-2.36, 2.36, 13.76], [0.0, 9.45, 13.76], [0.0, 9.45, 17.1], [-2.36, 2.36, 17.1], [-2.37, 2.37, 20.47], [0.02, 9.45, 20.4], [-0.12, 9.35, 23.69], [-2.44, 2.43, 23.94], [-4.15, 6.5, 39.03], [-5.33, 4.13, 39.03], [-3.56, 4.72, 36.88], [-5.92, 5.9, 36.16], [-1.78, 5.32, 34.61], [-4.15, 6.5, 33.83], [-2.38, 7.09, 31.71], [-3.55, 4.73, 31.71], [-5.31, 4.13, 29.59], [-4.15, 6.52, 28.67], [-3.66, 4.77, 27.0], [-2.37, 7.09, 26.51], [-1.79, 11.22, 39.03], [-2.97, 8.85, 39.03], [-1.2, 9.44, 36.88], [-3.56, 10.63, 36.16], [0.58, 10.04, 34.61], [-1.79, 11.22, 33.83], [-0.02, 11.81, 31.71], [-1.19, 9.45, 31.71], [-2.96, 8.84, 29.57], [-1.75, 11.18, 28.73], [-1.09, 9.4, 27.01], [-0.01, 11.81, 26.49], [-2.97, 2.96, 39.03], [0.58, 10.03, 39.03], [2.35, 10.63, 36.88], [-0.01, 11.81, 36.16], [-0.6, 1.77, 34.61], [-2.97, 2.95, 33.83], [-1.2, 3.54, 31.71], [2.35, 10.63, 31.71], [0.56, 10.05, 29.59], [-3.0, 2.99, 28.73], [2.29, 10.56, 27.25], [-1.3, 3.47, 26.65], [0.58, 4.14, 39.03], [-0.61, 1.77, 39.03], [1.17, 2.36, 36.88], [-1.19, 3.54, 36.16], [-6.51, 7.68, 34.61], [0.58, 4.14, 33.83], [2.35, 4.73, 31.71], [1.17, 2.36, 31.71], [-0.62, 1.8, 29.61], [0.56, 4.17, 28.71], [1.07, 2.41, 27.16], [2.35, 4.73, 26.47], [-0.61, 7.68, 39.03], [-1.79, 5.31, 39.03], [-0.01, 5.9, 36.88], [-2.37, 7.09, 36.16], [1.76, 6.5, 34.61], [-0.6, 7.68, 33.83], [1.17, 8.27, 31.71], [-0.01, 5.91, 31.71], [-1.79, 5.33, 29.57], [-0.6, 7.65, 28.67], [-0.07, 5.83, 26.97], [1.29, 8.16, 26.68], [2.94, 8.86, 39.03], [1.76, 6.49, 39.03], [3.53, 7.08, 36.88], [1.17, 8.27, 36.16], [-4.15, 12.4, 34.61], [2.94, 8.86, 33.83], [4.71, 9.45, 31.71], [3.53, 7.09, 31.71], [1.75, 6.48, 29.6], [2.92, 8.82, 28.87], [-5.82, 11.77, 27.16], [4.71, 9.45, 26.97], [-7.69, 5.32, 39.03], [-4.15, 12.39, 39.03], [-2.38, 12.99, 36.88], [4.71, 9.45, 36.16], [-5.33, 4.13, 34.61], [-7.69, 5.32, 33.83], [-5.92, 5.91, 31.71], [-2.37, 12.99, 31.71], [-4.13, 12.37, 29.61], [-7.67, 5.36, 28.87], [-7.05, 3.61, 27.25], [-6.04, 6.01, 26.68], [-5.33, 10.04, 39.03], [-6.51, 7.67, 39.03], [-4.74, 8.26, 36.88], [2.35, 4.72, 36.16], [-2.97, 8.86, 34.61], [-5.33, 10.04, 33.83], [-3.56, 10.63, 31.71], [-4.74, 8.27, 31.71], [-6.5, 7.7, 29.6], [-5.31, 10.0, 28.71], [-4.68, 8.35, 26.97], [-3.45, 10.7, 26.65]], "largest_force_eV_per_A": 0.033}, "notes_on_the_results": {"warnings": ["Alone, the slab of ZrSi₂ has rearranged, moving an atom of Si by 1.2 Å. Its bare levels are that slab's, and the work is measured against it."]}, "run_times": ["structure search with the learned potential PET-MAD and D3 (156 atoms): 186 s on 16 vCPUs (AMD EPYC).", "r²SCAN+rVV10 potentials and edges of a bulk crystal in our DFT code (2 atoms): 7 s on 16 vCPUs (AMD EPYC).", "HSE06 band edges of a bulk crystal in our DFT code (2 atoms): 7 s on 16 vCPUs (AMD EPYC).", "r²SCAN+rVV10 relaxation of a slab in our DFT code, 7 runs (60 to 156 atoms): 49 to 878 s each on 16 vCPUs (AMD EPYC, Intel Xeon).", "r²SCAN+rVV10 single point of a slab in our DFT code, 3 runs (156 atoms): 242 to 493 s each on 60 vCPUs (Intel Xeon).", "r²SCAN+rVV10 single point of a slab in our DFT code, 4 runs (60 to 96 atoms): 39 to 102 s each on 16 vCPUs (AMD EPYC)."]}